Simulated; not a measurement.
{"formula": "Fr3PaSe4", "space_group": "Cmmm", "property": "effective masses", "method": {"name": "r²SCAN+rVV10 without spin–orbit coupling or phonons, as the bare bands' conductivity masses, averaged over each edge's carriers at 300 K", "program": "The DFT code and BoltzTraP2 26.3.1"}, "notes": ["A carrier's mass is the harmonic mean over directions.", "The distance to the next band is the least at one k-point, among the states within 0.1 eV of the edge.", "Values are capped at 50 mₑ. A heavier mass is only rough, and the interpolation's noise can make it far too light.", "In reality an actinide's 5f bands are much changed by spin–orbit coupling and by correlation, which are left out, so the figures for any edge that is made of them are only a rough guide.", "Coordinates of k are in the reciprocal axes of the conventional cell.", "The remaining notes are on the crystal's structure and ground state.", "Nearly all the compounds of Fr from which the hull is built are copies of like elements' compounds, so a missing competing phase is likelier than usual.", "Few compounds of Pa have been made, so a missing competing phase is likelier than usual.", "The gap in r²SCAN+rVV10 is typically 20 to 30% too narrow, by our tests.", "With spin–orbit coupling a gap in r²SCAN+rVV10 is usually too narrow, so it needn't be nearer the real one than the gap without."], "caution": "Some of these results are doubtful; see the notes after them.", "values": {"electron_mass_mₑ": 6.5, "electron_masses_by_direction_mₑ": {"along c": 2.6, "along a": 14, "along b": "over 50"}, "electron_density_of_states_mass_mₑ": 10, "effective_density_of_conduction_states_at_300_K_per_cm3": 8.3e+20, "conduction_bottom_at": "zone-boundary point k = (0.5, 0.5, 0.5)", "distance_to_the_next_conduction_band_eV": 0.0, "hole_mass_mₑ": 1.0, "hole_masses_by_direction_mₑ": {"along b": 0.75, "along a": 1.2, "along c": 1.3}, "hole_density_of_states_mass_mₑ": 1.1, "effective_density_of_valence_states_at_300_K_per_cm3": 3e+19, "valence_top_at": "zone-boundary point k = (0, 0, 0.5)", "distance_to_the_next_valence_band_eV": 0.44}, "structure": {"cell": {"a": 10.163, "b": 14.333, "c": 4.441}, "sites": [["Fr", "2a", 0, 0, 0], ["Fr", "4f", 0.25, 0.25, 0.5], ["Pa", "2b", 0.5, 0, 0], ["Se", "4h", 0.3143, 0, 0.5], ["Se", "4i", 0, 0.3143, 0]], "relaxed_in": "r²SCAN+rVV10", "starting_structure": "a guess, made by putting other elements into another crystal's structure, with its cell estimated from like compounds, by learned potentials and a fit to DFT's volumes"}, "ground_state": {"method": "r²SCAN+rVV10", "program": "dft", "energy_above_hull_meV_per_atom": 0, "magnetic_order": "none"}, "notes_on_the_results": {"notes": ["Electrons, whose edge lies at the zone-boundary point k = (0.5, 0.5, 0.5): 2.58 mₑ along c, 14.1 along a and 1200 along b, with a harmonic mean of 6.53. Their density-of-states mass, with all bands and valleys, is 10.3 mₑ. At the edge's own wavevector, the next band lies 0.02 eV higher. Among the states within 0.1 eV of the edge, that vertical distance falls to zero.", "HSE06 puts the conduction bottom at Γ, so the electrons' masses may differ from these."], "on_the_method": {"known_error": "We have no test on bands as narrow as its electrons', whose masses depend strongly on the functional, and whose real carriers often hop as small polarons."}}, "run_times": {"this_property": ["r²SCAN+rVV10 single point with band energies, 2 runs (8 atoms, 32 k-points): 57 s (bands at 36 k-points) and 59 s (bands at 1 k-point) on 4 vCPUs (Intel Xeon).", "r²SCAN+rVV10 single point with band energies, 4 runs (8 atoms, 32 k-points): from 29 s (bands at 215 k-points) to 54 s (bands at 320 k-points) on 16 vCPUs (Intel Xeon), summing to 2.9 min.", "BoltzTraP2, band interpolation and Boltzmann transport (8 atoms, 6 bands, 359 irreducible k-points): 4 s on 4 vCPUs (AMD EPYC).", "Together these used 54 vCPU-minutes."]}}